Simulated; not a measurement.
{"material": "amorphous Si₈₅Al₁₀Mg₅ oxide", "family": "silicate, aluminate and oxynitride glasses", "design": {"Al": 10, "Mg": 5, "Sr": 0, "La": 0, "Y": 0, "Sc": 0, "Ta": 0, "Ti": 0, "nitrogen": 0}, "nominal_atomic_percent": {"Si": 29.31, "Al": 3.45, "Mg": 1.72, "O": 65.52}, "method": "One small cell of this glass, which a learned potential quenched from the melt. r²SCAN in the DFT code relaxed the atoms without spin, in a cell whose volume the potential had set, and HSE06 was run on the result. A gap lies between a cell's highest filled and lowest empty levels at Γ, so tail and defect states count. The formation energy is from the elements' crystals and O₂ and N₂ molecules, with no correction. The quench is many orders of magnitude faster than any real melt's, and the glass has no hydrogen or pores, so a deposited film may be denser or lighter. This composition may crystallise or unmix when it is really melted.", "check_against_measurements": "None of these values has been checked against measurements.", "atoms_in_the_cell": {"Al": 2, "Mg": 2, "O": 51, "Si": 23}, "shows_crystalline_order": false, "formation_energy_ev_per_atom": -2.938, "r2scan_gap_ev": 4.818, "hse06_gap_ev": 5.913, "relaxation": {"converged": true, "steps": 6, "energy_change_ev": -0.085, "largest_force_left_ev_per_angstrom": 0.034}, "structure_from_the_learned_potential": {"cubic_cell_side_angstrom": 10.484, "positions_angstrom": {"Al": [[6.849, 2.72, 4.441], [8.822, 9.554, 8.498]], "Mg": [[7.73, 6.956, 0.169], [6.302, 5.434, 7.304]], "O": [[6.96, 4.203, 5.583], [2.825, 1.479, 3.691], [1.684, 4.558, 6.995], [6.407, 0.444, 10.284], [5.836, 8.31, 0.774], [3.56, 6.862, 1.19], [5.073, 7.815, 5.795], [1.155, 9.082, 4.735], [4.115, 5.786, 7.042], [5.127, 8.022, 3.237], [1.708, 4.835, 0.818], [0.327, 0.838, 3.616], [0.07, 6.927, 5.84], [9.631, 9.045, 3.027], [9.62, 4.465, 1.58], [3.457, 0.582, 8.074], [6.487, 5.505, 9.337], [1.748, 0.61, 1.355], [6.939, 9.344, 4.847], [3.666, 3.349, 8.174], [4.049, 1.962, 6.01], [5.005, 9.118, 8.951], [9.906, 0.35, 9.062], [9.238, 7.117, 1.285], [1.118, 2.92, 2.325], [5.76, 1.916, 8.157], [2.86, 5.683, 9.234], [0.707, 6.949, 3.264], [4.47, 10.197, 4.659], [10.39, 2.748, 7.817], [8.396, 5.573, 3.752], [8.117, 6.272, 6.438], [9.356, 10.113, 5.434], [7.651, 10.133, 7.344], [9.583, 8.089, 7.995], [0.106, 2.738, 10.359], [9.71, 4.249, 5.739], [7.461, 1.43, 5.375], [7.654, 8.731, 9.624], [2.611, 6.958, 5.215], [1.007, 8.548, 1.22], [6.258, 3.008, 0.037], [7.088, 5.208, 1.333], [8.202, 2.226, 9.161], [5.332, 2.189, 3.816], [7.762, 3.22, 3.045], [3.077, 8.371, 7.432], [2.457, 9.438, 9.769], [4.477, 4.657, 0.542], [3.565, 9.373, 1.636], [9.988, 5.465, 7.999]], "Si": [[6.056, 4.593, 0.149], [3.674, 7.281, 6.383], [1.54, 1.442, 2.744], [4.232, 1.923, 7.598], [3.479, 9.51, 8.534], [3.111, 5.513, 0.361], [9.589, 6.796, 7.119], [5.421, 8.886, 4.598], [10.331, 9.913, 4.196], [4.507, 8.076, 1.741], [8.242, 4.601, 2.413], [0.504, 3.753, 1.101], [4.196, 1.325, 4.511], [8.343, 5.045, 5.291], [1.136, 7.451, 4.744], [9.812, 1.956, 9.138], [3.022, 4.8, 7.882], [2.145, 9.607, 0.859], [6.206, 9.341, 10.004], [0.091, 4.191, 7.142], [10.336, 7.845, 2.138], [7.793, 10.417, 5.779], [6.681, 1.855, 9.498]]}}, "structure_relaxed_by_dft": {"cubic_cell_side_angstrom": 10.484, "positions_angstrom": {"Al": [[6.834, 2.692, 4.417], [8.821, 9.551, 8.502]], "Mg": [[7.685, 6.993, 0.258], [6.339, 5.406, 7.311]], "O": [[6.966, 4.191, 5.576], [2.818, 1.448, 3.687], [1.692, 4.556, 7.017], [6.447, 0.436, 10.25], [5.835, 8.312, 0.767], [3.551, 6.877, 1.176], [5.061, 7.827, 5.779], [1.137, 9.083, 4.73], [4.105, 5.812, 7.034], [5.12, 8.031, 3.215], [1.714, 4.836, 0.823], [0.295, 0.865, 3.638], [0.058, 6.907, 5.828], [9.643, 9.059, 3.019], [9.622, 4.447, 1.579], [3.477, 0.599, 8.072], [6.457, 5.469, 9.334], [1.692, 0.598, 1.371], [6.94, 9.332, 4.843], [3.723, 3.369, 8.139], [4.097, 1.961, 5.988], [4.994, 9.129, 8.961], [9.889, 0.357, 9.086], [9.243, 7.122, 1.281], [1.123, 2.927, 2.347], [5.787, 1.913, 8.141], [2.895, 5.652, 9.248], [0.694, 6.952, 3.26], [4.477, 10.194, 4.653], [10.407, 2.745, 7.825], [8.425, 5.57, 3.759], [8.12, 6.249, 6.445], [9.345, 10.097, 5.449], [7.642, 10.121, 7.353], [9.581, 8.086, 7.991], [0.117, 2.741, 10.364], [9.709, 4.233, 5.751], [7.424, 1.418, 5.388], [7.65, 8.701, 9.631], [2.591, 6.979, 5.221], [1.01, 8.527, 1.206], [6.253, 2.992, 0.056], [7.096, 5.214, 1.329], [8.209, 2.271, 9.147], [5.326, 2.172, 3.762], [7.76, 3.222, 3.044], [3.079, 8.396, 7.429], [2.436, 9.471, 9.761], [4.489, 4.656, 0.59], [3.553, 9.391, 1.622], [9.999, 5.463, 8.005]], "Si": [[6.054, 4.576, 0.161], [3.662, 7.306, 6.374], [1.516, 1.434, 2.758], [4.266, 1.923, 7.575], [3.477, 9.533, 8.542], [3.123, 5.503, 0.381], [9.593, 6.791, 7.126], [5.424, 8.892, 4.578], [10.32, 9.925, 4.204], [4.492, 8.096, 1.724], [8.254, 4.598, 2.42], [0.513, 3.745, 1.111], [4.203, 1.317, 4.484], [8.349, 5.029, 5.289], [1.115, 7.461, 4.737], [9.812, 1.964, 9.144], [3.038, 4.806, 7.879], [2.123, 9.615, 0.859], [6.215, 9.342, 9.991], [0.095, 4.19, 7.149], [10.329, 7.855, 2.139], [7.786, 10.41, 5.78], [6.695, 1.86, 9.492]]}}, "run_times": ["a learned potential's quench at 7 K/ps in LAMMPS, 4 melts to a run, 4 runs (400 atoms): 4,120 to 5,383 s each on 4 vCPUs (AMD EPYC).", "a learned potential's quench of 6 small cells in LAMMPS (81 atoms): 218 s on 4 vCPUs (AMD EPYC).", "r²SCAN relaxation, 6 runs (78 to 81 atoms): 13 to 37 s each on 16 vCPUs (AMD EPYC, Intel Xeon).", "r²SCAN single point, 6 runs (78 to 81 atoms): 5 to 16 s each on 16 vCPUs (AMD EPYC, Intel Xeon).", "HSE06 single point, 6 runs (78 to 81 atoms): 12 to 25 s each on 16 vCPUs (AMD EPYC, Intel Xeon)."]}